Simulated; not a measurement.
{"series": "Clusters of 5 atoms on α-cristobalite SiO₂(101) with 4.9 Si–H per nm²", "what_changes": "the metal", "about": "These values are gathered from the members' own records, and the series may have further members that aren't given here. A pair of members is compared in the methods that have both. The methods disagree on it if two put it in opposite orders, each by more than any stated margin, and it's otherwise too close to tell if one is within that margin. Signs are counted likewise. A percentage is null where the mean size is within the margin. Agreement between methods doesn't show that they're right.", "quantities": [{"quantity": "binding per atom, against lone adatoms, in eV", "methods_and_checks": ["Slab DFT in our DFT code, on the lowest flat and heaped clusters that a search with learned potentials and DFT found. Each semilocal method relaxed those, and any hybrid's or VASP's values are single points. A positive binding is a gain. One that breaks or much stretches a bond of the slab counts as reacted, and is used only where no other was found, or where most clusters react. A cluster is heaped if an atom sits on top of others, or stands over 1.2 Å above one and clearly further from the slab, so an upright one counts. Any other is called flat, and can be tilted, puckered or even three-dimensional. Either may be a saddle. This method missed our own marks against measurements. In r²SCAN+rVV10, dimers' binding on metals had a median error of 47% (0.09 eV; always guessing the measured median gives 34%), too strong in 6 of 14, with the right sign in 10 of 11 changes over 0.1 eV. Lone atoms' binding, nearly all on metals, had a median error of 26% (0.53 eV; always guessing the measured median gives 15%), too strong in 21 of 26, with the right sign in 48 of 62 changes over 0.1 eV. Whether the flat cluster of six is the lower gave the observed wetting in 50 of 59 pairs, and wrongly said 'wets' in 9 and 'does not wet' in 0, while guessing that metals alone are wetted gets 50. No nitride, silica or passivated face was among these. The search can miss a form's lowest cluster, and the slab, its mesh or a sheet's cell can be too small. A search of twice the effort from another seed, on 25 random pairs whose surface mostly stays intact, ended over 0.1 eV lower for 8 of 129 structures and as much higher for 1 (by at most 1.2 eV, or 11% of that one's binding against free atoms). It found 6 forms that the first hadn't, and missed 3. With a denser mesh (and a metal one layer thicker) or a wider sheet, the binding per atom of 12 clusters of four against free atoms moved by at most 0.09 eV (2%). Heaped less flat moved by at most 0.11 eV (10% of its mean size), but for one case whose new search missed the lowest heap, by 2.0 eV."], "members": [{"member": "Co", "note": "A reacted structure lies 2.5 eV lower in r²SCAN+rVV10. Its own record lists doubts.", "r²SCAN+rVV10": 1.87, "PBEsol": 2.85, "rev-vdW-DF2": 2.46}, {"member": "Cu", "note": "Its flat form's atoms differ in height by 1.1 Å, so that form isn't a level layer. A reacted structure lies 0.4 eV lower in r²SCAN+rVV10. Its own record lists doubts.", "r²SCAN+rVV10": 1.89, "PBEsol": 2.09, "rev-vdW-DF2": 1.73}, {"member": "Mo", "note": "A reacted structure lies 1.9 eV lower in r²SCAN+rVV10. Its own record lists doubts.", "r²SCAN+rVV10": 2.43, "PBEsol": 3.78, "rev-vdW-DF2": 3.4}, {"member": "W", "note": "A reacted structure lies 3.4 eV lower in r²SCAN+rVV10. Its own record lists doubts.", "r²SCAN+rVV10": 3.76, "rev-vdW-DF2": 4.47}], "agreement": {"margin": 0.04, "all methods": {"on_each_member's_sign": {"agree": 4, "disagree": 0}, "on_each_pair's_order": {"agree": 5, "disagree": 0, "too_close_to_tell": 1}}, "rev-vdW-DF2 against r²SCAN+rVV10": {"on_each_member's_sign": {"agree": 4, "disagree": 0}, "on_each_pair's_order": {"agree": 5, "disagree": 0, "too_close_to_tell": 1}, "mean_difference": 0.527, "mean_absolute_difference_as_percent_of_the_mean_size": 24.4, "mean_absolute_difference_in_changes_between_members_as_percent_of_their_mean_size": 56.5}, "PBEsol against r²SCAN+rVV10": {"on_each_member's_sign": {"agree": 3, "disagree": 0}, "on_each_pair's_order": {"agree": 2, "disagree": 0, "too_close_to_tell": 1}, "mean_difference": 0.843, "mean_absolute_difference_as_percent_of_the_mean_size": 40.9, "mean_absolute_difference_in_changes_between_members_as_percent_of_their_mean_size": 205.4}}}, {"quantity": "energy per atom over the bulk metal, in eV", "methods_and_checks": ["Slab DFT in our DFT code, on the lowest flat and heaped clusters that a search with learned potentials and DFT found. Each semilocal method relaxed those, and any hybrid's or VASP's values are single points. A positive binding is a gain. One that breaks or much stretches a bond of the slab counts as reacted, and is used only where no other was found, or where most clusters react. A cluster is heaped if an atom sits on top of others, or stands over 1.2 Å above one and clearly further from the slab, so an upright one counts. Any other is called flat, and can be tilted, puckered or even three-dimensional. Either may be a saddle. This method missed our own marks against measurements. In r²SCAN+rVV10, dimers' binding on metals had a median error of 47% (0.09 eV; always guessing the measured median gives 34%), too strong in 6 of 14, with the right sign in 10 of 11 changes over 0.1 eV. Lone atoms' binding, nearly all on metals, had a median error of 26% (0.53 eV; always guessing the measured median gives 15%), too strong in 21 of 26, with the right sign in 48 of 62 changes over 0.1 eV. Whether the flat cluster of six is the lower gave the observed wetting in 50 of 59 pairs, and wrongly said 'wets' in 9 and 'does not wet' in 0, while guessing that metals alone are wetted gets 50. No nitride, silica or passivated face was among these. The search can miss a form's lowest cluster, and the slab, its mesh or a sheet's cell can be too small. A search of twice the effort from another seed, on 25 random pairs whose surface mostly stays intact, ended over 0.1 eV lower for 8 of 129 structures and as much higher for 1 (by at most 1.2 eV, or 11% of that one's binding against free atoms). It found 6 forms that the first hadn't, and missed 3. With a denser mesh (and a metal one layer thicker) or a wider sheet, the binding per atom of 12 clusters of four against free atoms moved by at most 0.09 eV (2%). Heaped less flat moved by at most 0.11 eV (10% of its mean size), but for one case whose new search missed the lowest heap, by 2.0 eV."], "members": [{"member": "Co", "note": "A reacted structure lies 2.5 eV lower in r²SCAN+rVV10. Its own record lists doubts.", "r²SCAN+rVV10": 2.58, "PBEsol": 2.56, "rev-vdW-DF2": 2.51}, {"member": "Cu", "note": "Its flat form's atoms differ in height by 1.1 Å, so that form isn't a level layer. A reacted structure lies 0.4 eV lower in r²SCAN+rVV10. Its own record lists doubts.", "r²SCAN+rVV10": 1.89, "PBEsol": 1.77, "rev-vdW-DF2": 1.7}, {"member": "Mo", "note": "A reacted structure lies 1.9 eV lower in r²SCAN+rVV10. Its own record lists doubts.", "r²SCAN+rVV10": 3.32, "PBEsol": 3.22, "rev-vdW-DF2": 3.15}, {"member": "W", "note": "A reacted structure lies 3.4 eV lower in r²SCAN+rVV10. Its own record lists doubts.", "r²SCAN+rVV10": 4.17, "rev-vdW-DF2": 3.86}], "agreement": {"margin": 0.04, "all methods": {"on_each_member's_sign": {"agree": 4, "disagree": 0}, "on_each_pair's_order": {"agree": 6, "disagree": 0}}, "rev-vdW-DF2 against r²SCAN+rVV10": {"on_each_member's_sign": {"agree": 4, "disagree": 0}, "on_each_pair's_order": {"agree": 6, "disagree": 0}, "mean_difference": -0.185, "mean_absolute_difference_as_percent_of_the_mean_size": 6.2, "mean_absolute_difference_in_changes_between_members_as_percent_of_their_mean_size": 9.8}, "PBEsol against r²SCAN+rVV10": {"on_each_member's_sign": {"agree": 3, "disagree": 0}, "on_each_pair's_order": {"agree": 3, "disagree": 0}, "mean_difference": -0.08, "mean_absolute_difference_as_percent_of_the_mean_size": 3.1, "mean_absolute_difference_in_changes_between_members_as_percent_of_their_mean_size": 7.0}}}]}